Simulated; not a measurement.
{"material": "P3₂21 CaIr₂P₂(10-10) on P4₂/mnm SnO₂(110)", "family": "junctions of semiconductors and insulators", "design": {"substrate": "SnO2", "film": "CaIr2P2", "fit": 1}, "method": "One abrupt interface between two stoichiometric slabs in vacuum, at 0 K, with the film strained to the substrate. Indices are on the axes of each space group's standard setting. Each crystal was relaxed beforehand in r²SCAN+rVV10 in VASP. The learned potential PET-MAD ranked its faces and endings, and with D3 chose the arrangement, and but for magnetic metals and some other magnets set the film's thinning and inner displacements and each slab's far face, which DFT holds as they are. r²SCAN+rVV10 in our DFT code (PAW, 480 eV, dipole correction) relaxed up to 6 Å on each side of the interface, and the same atoms of each slab alone, for up to three pairs of endings. The values are those of the pair with the highest work of separation less the cost of its two cuts, which is the potential's less what the bare slabs gain in DFT. Band edges are those of the unstrained bulk crystals in HSE06, plus any spin–orbit shift from r²SCAN in VASP, lined up by the atoms' potentials in each slab's middle, and followed to the interface along any field there.", "check_against_measurements": {"summary": "The valence offsets were compared with published measurements on 103 pairs, whatever face was measured, and the conduction offsets on 40, many of them derived from measured gaps. They were 0.91 and 0.93 eV off (root mean square). Half of the valence offsets were within 0.38 eV, but 19 missed by over 1 eV, and the worst by 3.9 eV. Sorted afterwards, those with a face that is said to be made neutral by a partly filled plane, or with a warning of a field, did no better than predicting no change, and those with a gap of over 6 eV were about 1.2 eV off. The work and the dipole are unchecked. About a fifth of the library was added after this comparison: most of its magnets, ordered alloys and semimetals, every crystal of over 24 atoms, and those with Pr, Nd or a noble gas.", "properties": {"valence offset": {"bar": "missed, with a mean error in a change of 0.92 eV, against a bar of 0.35 and 1.76 for predicting no change", "least_change_taken_as_resolved": "0.95 eV"}, "conduction offset": {"bar": "missed, with a mean error in a change of 0.70 eV, against a bar of 0.35 and 1.42 for predicting no change", "least_change_taken_as_resolved": "0.95 eV"}}}, "warnings": ["Nothing tests how far the two crystals would react in time, or whether this interface could be grown. Other faces, endings or oxygen contents can give very different values."], "caution": "Some of these results are doubtful; see the notes after them.", "substrate": {"formula": "SnO2", "space_group": "P4_2/mnm", "lattice_lengths_A": [4.752, 4.752, 3.205], "face": "(110)", "cells_in_the_ending": 1, "outer_planes_before_relaxing": "O, Sn₂O₂ at 1.3 Å, O at 2.6 Å", "on_the_relaxed_bare_face": "each element's outermost atom lies at a depth of 0.0 Å for O and 1.2 Å for Sn", "hse06_gap_eV": 2.85, "r2scan_rvv10_gap_without_spin_orbit_coupling_eV": 1.75, "spin_orbit_coupling_included": true, "bare_ionisation_energy_eV": 9.12, "bare_electron_affinity_eV": 6.27}, "film": {"formula": "CaIr2P2", "space_group": "P3_221", "lattice_lengths_A": [6.59, 6.59, 7.04], "face": "(10-10)", "cells_in_the_ending": 1, "outer_planes_before_relaxing": "Ir, Ca at 0.7 Å, P at 1.0 Å, P at 1.7 Å (the cut goes through a plane of Ir₂, and leaves it partly filled, with Ir)", "on_the_relaxed_bare_face": "each element's outermost atom lies at a depth of 0.0 Å for Ir, 0.8 Å for Ca and 0.9 Å for P", "note": "The lattice lengths are the unstrained crystal's, and the bare levels the strained film's.", "hse06_gap_eV": 0.67, "r2scan_rvv10_gap_without_spin_orbit_coupling_eV": 0.55, "spin_orbit_coupling_included": true, "bare_ionisation_energy_eV": 3.53, "bare_electron_affinity_eV": 2.86}, "fit": "1 cell of CaIr₂P₂(10-10) on 2 of SnO₂(110), with [1-210] along [001], in 43.1 Å² and 132 atoms; the film is strained by −2.7% and −4.5% in the plane and +5.0% along its normal", "values": {"valence_offset_eV": 3.16, "conduction_offset_eV": 0.98, "work_of_separation_J_per_m2": 1.77, "shortest_distance_across_A": 2.21, "interface_dipole_eV": -2.43, "alignment": "a broken gap (type III), with the lower conduction edge in SnO₂ and the higher valence edge in CaIr₂P₂"}, "standard_errors": {"valence_offset_eV": 0.2, "conduction_offset_eV": 0.2, "interface_dipole_eV": 0.2}, "definitions": {"valence_offset_eV": "The film's valence edge less the substrate's.", "conduction_offset_eV": "The film's conduction edge less the substrate's.", "work_of_separation_J_per_m2": "The energy to part the interface into two relaxed slabs, with the film still strained.", "shortest_distance_across_A": "The shortest distance between an atom of the substrate and one of the film.", "interface_dipole_eV": "How far joining raises the film's levels against the substrate's, from where a common vacuum level puts them.", "standard_errors": "Rough allowances for tied endings, a field in a slab, charge in r²SCAN's bands or a semimetal's gap on the k-mesh. They aren't statistical, and leave out the method's own error."}, "search": ["the learned potential PET-MAD, with D3's dispersion, relaxed 32 placings, and has a work of separation of 1.82 J/m² for this one", "SnO₂ ends, before relaxing and in one cell of its face, in O, Sn₂O₂ at 1.3 Å, O at 2.6 Å", "CaIr₂P₂ ends, before relaxing and in one cell of its face, in Ir, Ca at 0.7 Å, P at 1.0 Å, P at 1.7 Å (the cut goes through a plane of Ir₂, and leaves it partly filled, with Ir)", "CaIr₂P₂ is chiral, and the search may have laid it in either hand"], "other_endings": [], "bonding": "shortest distance across 2.21 Å (Ca–O, the film's atom first); contacts within 1.17 times their covalent radii and 0.7 Å of both atoms' shortest: Ca–O 7.0 per nm² at 2.21–2.76 Å, Ir–O 4.6 per nm² at 2.25–2.26 Å, Ir–Sn 2.3 per nm² at 2.80 Å, P–Sn 2.3 per nm² at 2.88 Å", "structure": {"cell_A": [[6.41, 0.0, 0.0], [0.0, 6.72, 0.0], [0.0, 0.0, 57.6]], "symbols": "O Sn Sn O O O O Sn Sn O O O O Sn Sn O O O O Sn Sn O O O O Sn Sn O O O O Sn Sn O O O O Sn Sn O O O O Sn Sn O O O O Sn Sn O O O O Sn Sn O O O O Sn Sn O O O O Sn Sn O O O Ir Ca P P Ir P Ca Ir Ir P Ir P P Ca Ir Ir Ca P P Ir P Ca Ir Ir P Ir P P Ca Ir Ir Ca P P Ir P Ca Ir Ir P Ir P P Ca Ir Ir Ca P P Ir P Ca Ir Ir P Ir P P Ca Ir", "substrate_atoms": 72, "positions_from_the_learned_potential_A": [[6.41, 0.0, 6.79], [6.41, 3.36, 8.22], [1.6, 6.72, 7.95], [1.6, 2.11, 7.96], [1.6, 4.6, 7.96], [0.0, 6.72, 9.4], [6.41, 3.36, 10.21], [6.41, 6.72, 11.45], [1.6, 3.36, 11.53], [1.6, 5.4, 11.49], [1.6, 1.31, 11.49], [0.0, 3.36, 12.79], [0.0, 0.0, 13.54], [0.0, 3.36, 14.85], [1.6, 0.0, 14.85], [1.6, 2.05, 14.85], [1.6, 4.67, 14.85], [0.0, 0.0, 16.15], [0.0, 3.36, 16.9], [0.0, 0.0, 18.21], [1.6, 3.36, 18.21], [1.6, 5.41, 18.21], [1.6, 1.31, 18.21], [0.0, 3.36, 19.51], [0.0, 0.0, 20.26], [0.01, 3.35, 21.52], [1.6, 6.72, 21.57], [1.61, 2.05, 21.57], [1.59, 4.67, 21.57], [6.4, 0.04, 22.92], [0.05, 3.32, 23.58], [6.38, 0.04, 24.98], [1.64, 3.4, 24.91], [1.54, 5.41, 24.96], [1.7, 1.31, 24.94], [6.36, 3.13, 26.18], [3.2, 0.0, 6.79], [3.2, 3.36, 8.22], [4.81, 6.72, 7.95], [4.81, 2.11, 7.96], [4.81, 4.6, 7.96], [3.21, 6.72, 9.4], [3.2, 3.36, 10.21], [3.2, 6.72, 11.45], [4.81, 3.36, 11.53], [4.81, 5.4, 11.49], [4.81, 1.31, 11.49], [3.2, 3.36, 12.79], [3.2, 0.0, 13.54], [3.2, 3.36, 14.85], [4.81, 0.0, 14.85], [4.81, 2.05, 14.85], [4.81, 4.67, 14.85], [3.2, 0.0, 16.15], [3.2, 3.36, 16.9], [3.2, 0.0, 18.21], [4.81, 3.36, 18.21], [4.81, 5.41, 18.21], [4.81, 1.31, 18.21], [3.2, 3.36, 19.51], [3.2, 0.0, 20.26], [3.2, 3.37, 21.51], [4.81, 6.72, 21.56], [4.8, 2.06, 21.61], [4.82, 4.66, 21.6], [3.21, 6.68, 22.92], [3.19, 3.42, 23.55], [3.21, 6.58, 24.97], [4.81, 3.35, 24.75], [4.88, 5.39, 25.0], [4.68, 1.29, 25.1], [3.29, 3.43, 26.13], [4.61, 6.04, 50.81], [0.95, 4.97, 50.08], [5.93, 0.82, 49.94], [4.54, 4.56, 49.32], [5.53, 2.65, 48.63], [1.43, 2.31, 48.82], [3.54, 0.41, 48.11], [0.53, 0.43, 47.79], [2.94, 3.77, 47.92], [1.4, 5.15, 47.16], [5.5, 4.89, 47.06], [4.51, 2.9, 46.54], [5.54, 0.15, 45.93], [0.97, 2.61, 45.68], [1.0, 5.92, 45.03], [4.21, 1.53, 44.85], [4.07, 4.84, 44.29], [2.35, 0.58, 43.92], [1.22, 4.59, 43.29], [2.18, 2.59, 42.75], [4.47, 2.33, 42.69], [0.14, 0.36, 41.95], [3.56, 0.36, 41.92], [6.02, 3.73, 41.95], [4.48, 5.11, 41.19], [2.18, 4.84, 41.14], [1.21, 2.85, 40.61], [2.32, 0.12, 39.95], [4.07, 2.6, 39.59], [4.21, 5.92, 39.04], [1.01, 1.53, 38.86], [0.86, 4.84, 38.3], [5.55, 0.58, 37.93], [4.42, 4.59, 37.3], [5.38, 2.59, 36.76], [1.27, 2.33, 36.7], [3.34, 0.36, 35.96], [0.35, 0.36, 35.94], [2.81, 3.73, 35.96], [1.27, 5.11, 35.2], [5.38, 4.84, 35.15], [4.41, 2.85, 34.62], [5.53, 0.12, 33.96], [0.87, 2.6, 33.6], [1.0, 5.92, 33.05], [4.2, 1.52, 32.88], [4.14, 4.84, 32.25], [2.35, 0.54, 31.93], [1.28, 4.56, 31.35], [2.25, 2.55, 30.89], [4.55, 2.27, 30.71], [0.27, 0.27, 29.82], [3.65, 0.31, 29.98], [6.05, 3.72, 30.04], [4.53, 5.1, 29.11], [2.24, 4.78, 29.25], [1.3, 2.78, 28.79], [2.51, 6.62, 27.81], [4.46, 2.34, 27.62], [1.06, 1.46, 27.09]], "relaxed_positions_A": [[6.41, 0.0, 6.79], [6.41, 3.36, 8.22], [1.6, 6.72, 7.95], [1.6, 2.11, 7.96], [1.6, 4.6, 7.96], [0.0, 6.72, 9.4], [6.41, 3.36, 10.21], [6.41, 6.72, 11.45], [1.6, 3.36, 11.53], [1.6, 5.4, 11.49], [1.6, 1.31, 11.49], [0.0, 3.36, 12.79], [0.0, 0.0, 13.54], [0.0, 3.36, 14.85], [1.6, 0.0, 14.85], [1.6, 2.05, 14.85], [1.6, 4.67, 14.85], [0.0, 0.0, 16.15], [0.0, 3.36, 16.9], [0.0, 0.0, 18.21], [1.6, 3.36, 18.21], [1.6, 5.41, 18.21], [1.6, 1.31, 18.21], [0.0, 3.36, 19.51], [0.0, 0.0, 20.26], [0.01, 3.35, 21.54], [1.6, 6.72, 21.58], [1.61, 2.05, 21.54], [1.6, 4.67, 21.55], [6.4, 0.05, 22.91], [0.05, 3.31, 23.57], [6.38, 0.02, 24.97], [1.64, 3.39, 24.94], [1.54, 5.4, 24.91], [1.68, 1.3, 24.94], [6.35, 3.19, 26.18], [3.2, 0.0, 6.79], [3.2, 3.36, 8.22], [4.81, 6.72, 7.95], [4.81, 2.11, 7.96], [4.81, 4.6, 7.96], [3.21, 6.72, 9.4], [3.2, 3.36, 10.21], [3.2, 6.72, 11.45], [4.81, 3.36, 11.53], [4.81, 5.4, 11.49], [4.81, 1.31, 11.49], [3.2, 3.36, 12.79], [3.2, 0.0, 13.54], [3.2, 3.36, 14.85], [4.81, 0.0, 14.85], [4.81, 2.05, 14.85], [4.81, 4.67, 14.85], [3.2, 0.0, 16.15], [3.2, 3.36, 16.9], [3.2, 0.0, 18.21], [4.81, 3.36, 18.21], [4.81, 5.41, 18.21], [4.81, 1.31, 18.21], [3.2, 3.36, 19.51], [3.2, 0.0, 20.26], [3.2, 3.37, 21.53], [4.8, 6.72, 21.57], [4.8, 2.05, 21.58], [4.82, 4.66, 21.58], [3.21, 6.69, 22.92], [3.18, 3.38, 23.55], [3.21, 6.59, 25.01], [4.82, 3.35, 24.76], [4.87, 5.38, 24.95], [4.72, 1.28, 25.08], [3.3, 3.42, 26.13], [4.7, 6.0, 50.87], [1.05, 4.93, 50.14], [6.02, 0.79, 50.0], [4.64, 4.52, 49.38], [5.62, 2.61, 48.69], [1.53, 2.27, 48.88], [3.63, 0.37, 48.17], [0.62, 0.39, 47.85], [3.03, 3.73, 47.99], [1.5, 5.11, 47.22], [5.59, 4.85, 47.12], [4.6, 2.86, 46.6], [5.63, 0.11, 45.99], [1.07, 2.57, 45.74], [1.1, 5.88, 45.09], [4.3, 1.49, 44.91], [4.16, 4.8, 44.35], [2.44, 0.55, 43.98], [1.31, 4.55, 43.35], [2.27, 2.56, 42.81], [4.57, 2.29, 42.75], [0.23, 0.32, 42.01], [3.65, 0.32, 41.99], [6.11, 3.69, 42.01], [4.57, 5.07, 41.25], [2.27, 4.81, 41.2], [1.3, 2.81, 40.67], [2.42, 0.08, 40.01], [4.16, 2.56, 39.65], [4.3, 5.88, 39.1], [1.1, 1.49, 38.92], [0.96, 4.8, 38.36], [5.65, 0.55, 37.99], [4.51, 4.55, 37.37], [5.48, 2.56, 36.82], [1.36, 2.29, 36.76], [3.44, 0.32, 36.02], [0.44, 0.32, 36.0], [2.9, 3.69, 36.02], [1.36, 5.07, 35.26], [5.47, 4.81, 35.21], [4.51, 2.81, 34.68], [5.62, 0.08, 34.03], [0.96, 2.56, 33.67], [1.1, 5.88, 33.11], [4.29, 1.48, 32.93], [4.14, 4.82, 32.38], [2.43, 0.55, 32.0], [1.3, 4.56, 31.37], [2.25, 2.55, 30.89], [4.55, 2.26, 30.76], [0.28, 0.26, 29.9], [3.63, 0.32, 29.93], [6.05, 3.76, 30.07], [4.48, 5.07, 29.3], [2.26, 4.76, 29.22], [1.26, 2.75, 28.83], [2.5, 6.63, 27.8], [4.51, 2.34, 27.63], [1.06, 1.46, 27.11]], "largest_force_eV_per_A": 0.049}, "notes_on_the_results": {"warnings": ["The slab of SnO₂ carries a field, by which its levels are put 0.18 eV lower at the interface than in its middle. The values are less sure for that.", "Alone, the slab of CaIr₂P₂ has states deep in its gap, as a face that isn't fully reconstructed does. Its bare levels, the dipole and the work may therefore be far from a real surface's, and so may the line-up where the crystals hardly bond.", "In r²SCAN's narrower gaps the two crystals' bands overlap, so charge that passes between them may make the offsets too small."]}, "run_times": ["structure search with the learned potential PET-MAD and D3 (132 atoms): 496 s on 16 vCPUs (AMD EPYC).", "r²SCAN+rVV10 potentials and edges of a bulk crystal in our DFT code, 2 runs (6 to 15 atoms): 6 to 7 s each on 16 vCPUs (AMD EPYC, Intel Xeon).", "HSE06 band edges of a bulk crystal in our DFT code (6 atoms): 5 s on 16 vCPUs (AMD EPYC).", "HSE06 band edges of a bulk crystal in our DFT code (15 atoms): 17 s on 60 vCPUs (AMD EPYC).", "r²SCAN+rVV10 relaxation of a slab in our DFT code, 3 runs (60 to 132 atoms): 100 to 921 s each on 16 vCPUs (AMD EPYC, Intel Xeon).", "r²SCAN+rVV10 single point of a slab in our DFT code, 3 runs (60 to 132 atoms): 28 to 218 s each on 16 vCPUs (AMD EPYC)."]}